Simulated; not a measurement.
{"material": "R-3m KNdS₂(10-14) on Pca2₁ PtGeSe(010)", "family": "junctions of semiconductors and insulators", "design": {"substrate": "PtGeSe", "film": "KNdS2", "fit": 1}, "method": "One abrupt interface between two stoichiometric slabs in vacuum, at 0 K, with the film strained to the substrate. Indices are on the axes of each space group's standard setting. Each crystal was relaxed beforehand in r²SCAN+rVV10 in VASP. The learned potential PET-MAD ranked its faces and endings, and with D3 chose the arrangement, and but for magnetic metals and some other magnets set the film's thinning and inner displacements and each slab's far face, which DFT holds as they are. r²SCAN+rVV10 in our DFT code (PAW, 480 eV, dipole correction) relaxed up to 6 Å on each side of the interface, and the same atoms of each slab alone, for up to three pairs of endings. The values are those of the pair with the highest work of separation less the cost of its two cuts, which is the potential's less what the bare slabs gain in DFT. Band edges are those of the unstrained bulk crystals in HSE06, plus any spin–orbit shift from r²SCAN in VASP, lined up by the atoms' potentials in each slab's middle, and followed to the interface along any field there.", "check_against_measurements": {"summary": "The valence offsets were compared with published measurements on 103 pairs, whatever face was measured, and the conduction offsets on 40, many of them derived from measured gaps. They were 0.91 and 0.93 eV off (root mean square). Half of the valence offsets were within 0.38 eV, but 19 missed by over 1 eV, and the worst by 3.9 eV. Sorted afterwards, those with a face that is said to be made neutral by a partly filled plane, or with a warning of a field, did no better than predicting no change, and those with a gap of over 6 eV were about 1.2 eV off. The work and the dipole are unchecked. About a fifth of the library was added after this comparison: most of its magnets, ordered alloys and semimetals, every crystal of over 24 atoms, and those with Pr, Nd or a noble gas.", "properties": {"valence offset": {"bar": "missed, with a mean error in a change of 0.92 eV, against a bar of 0.35 and 1.76 for predicting no change", "least_change_taken_as_resolved": "0.95 eV"}, "conduction offset": {"bar": "missed, with a mean error in a change of 0.70 eV, against a bar of 0.35 and 1.42 for predicting no change", "least_change_taken_as_resolved": "0.95 eV"}}}, "warnings": ["The 4f electrons of Nd are held in the core, as for a trivalent atom, by pslibrary's PAW files with an added f projector that was set by agreement with VASP.", "In real KNdS₂, 4f levels can lie inside this gap, which may then be narrower, and neither code has them.", "Nothing tests how far the two crystals would react in time, or whether this interface could be grown. Other faces, endings or oxygen contents can give very different values."], "substrate": {"formula": "PtGeSe", "space_group": "Pca2_1", "lattice_lengths_A": [6.037, 6.093, 6.01], "face": "(010)", "cells_in_the_ending": 1, "outer_planes_before_relaxing": "Se₂, Pt₂ at 0.8 Å, Ge₂ at 1.5 Å, Ge₂ at 3.0 Å", "on_the_relaxed_bare_face": "each element's outermost atom lies at a depth of 0.0 Å for Se, 0.9 Å for Pt and 1.4 Å for Ge", "hse06_gap_eV": 0.9, "r2scan_rvv10_gap_without_spin_orbit_coupling_eV": 0.67, "spin_orbit_coupling_included": true, "bare_ionisation_energy_eV": 5.9, "bare_electron_affinity_eV": 5.0}, "film": {"formula": "KNdS2", "space_group": "R-3m", "lattice_lengths_A": [4.172, 4.172, 21.868], "face": "(10-14)", "cells_in_the_ending": 1, "outer_planes_before_relaxing": "KNdS, S at 0.3 Å", "on_the_relaxed_bare_face": "each element's outermost atom lies at a depth of 0.0 Å for K, 0.0 Å for S and 0.3 Å for Nd", "note": "The lattice lengths are the unstrained crystal's, and the bare levels the strained film's.", "hse06_gap_eV": 3.07, "r2scan_rvv10_gap_without_spin_orbit_coupling_eV": 2.53, "spin_orbit_coupling_included": true, "bare_ionisation_energy_eV": 5.38, "bare_electron_affinity_eV": 2.3}, "fit": "2 cells of KNdS₂(10-14) on 2 of PtGeSe(010), with [20-2-1] along [101], in 72.6 Å² and 144 atoms; the film is strained by +2.1% and −2.5% in the plane and +0.4% along its normal", "values": {"valence_offset_eV": -0.84, "conduction_offset_eV": 1.34, "work_of_separation_J_per_m2": 0.6, "shortest_distance_across_A": 2.72, "interface_dipole_eV": -1.36, "alignment": "straddling (type I), with the lower conduction edge in PtGeSe and the higher valence edge in PtGeSe"}, "standard_errors": {}, "definitions": {"valence_offset_eV": "The film's valence edge less the substrate's.", "conduction_offset_eV": "The film's conduction edge less the substrate's.", "work_of_separation_J_per_m2": "The energy to part the interface into two relaxed slabs, with the film still strained.", "shortest_distance_across_A": "The shortest distance between an atom of the substrate and one of the film.", "interface_dipole_eV": "How far joining raises the film's levels against the substrate's, from where a common vacuum level puts them."}, "search": ["the learned potential PET-MAD, with D3's dispersion, relaxed 32 placings, and has a work of separation of 0.64 J/m² for this one", "PtGeSe ends, before relaxing and in one cell of its face, in Se₂, Pt₂ at 0.8 Å, Ge₂ at 1.5 Å, Ge₂ at 3.0 Å", "KNdS₂ ends, before relaxing and in one cell of its face, in KNdS, S at 0.3 Å", "the potential has no spin, and was given La in place of Nd"], "other_endings": [], "bonding": "shortest distance across 2.72 Å (S–Pt, the film's atom first); contacts within 1.17 times their covalent radii and 0.7 Å of both atoms' shortest: S–Pt 1.4 per nm² at 2.72 Å, Nd–Se 2.8 per nm² at 2.99–3.00 Å, K–Se 2.8 per nm² at 3.09–3.10 Å", "structure": {"cell_A": [[6.01, 6.037, 0.0], [-6.01, 6.037, 0.0], [0.0, 0.0, 56.0]], "symbols": "Se Se Pt Pt Ge Ge Ge Ge Pt Pt Se Se Se Se Pt Pt Ge Ge Ge Ge Pt Pt Se Se Se Se Pt Pt Ge Ge Ge Ge Pt Pt Se Se Se Se Pt Pt Ge Ge Ge Ge Pt Pt Se Se Se Se Pt Pt Ge Ge Ge Ge Pt Pt Se Se Se Se Pt Pt Ge Ge Ge Ge Pt Pt Se Se Se Se Pt Pt Ge Ge Ge Ge Pt Pt Se Se Se Se Pt Pt Ge Ge Ge Ge Pt Pt Se Se S K Nd S S K Nd S S K Nd S S K Nd S S K Nd S S K Nd S S K Nd S S K Nd S S K Nd S S K Nd S S K Nd S S K Nd S", "substrate_atoms": 96, "positions_from_the_learned_potential_A": [[3.71, 5.34, 7.38], [0.71, 3.72, 7.38], [5.99, 6.03, 8.26], [2.98, 3.03, 8.26], [-3.73, 6.74, 8.8], [-0.72, 8.35, 8.79], [5.25, 5.31, 10.44], [2.25, 3.74, 10.44], [3.0, 6.0, 11.09], [-0.01, 3.06, 11.09], [0.68, 0.71, 11.84], [-2.32, 8.34, 11.84], [3.7, 5.33, 13.52], [0.69, 3.72, 13.52], [0.02, 0.05, 14.27], [-2.98, 9.0, 14.27], [-3.71, 6.75, 14.97], [-0.71, 8.34, 14.97], [-0.71, 11.36, 16.49], [2.3, 3.73, 16.49], [3.03, 5.98, 17.19], [0.02, 3.07, 17.19], [0.69, 0.7, 17.94], [-2.31, 8.35, 17.94], [3.7, 5.33, 19.61], [0.69, 3.72, 19.61], [0.02, 0.05, 20.36], [-2.98, 9.0, 20.36], [-3.71, 6.75, 21.06], [-0.71, 8.34, 21.06], [-0.71, 11.36, 22.58], [2.3, 3.73, 22.58], [3.03, 5.98, 23.29], [0.02, 3.07, 23.29], [0.69, 0.7, 24.04], [-2.31, 8.35, 24.04], [3.69, 5.32, 25.72], [0.7, 3.73, 25.71], [-0.0, 0.03, 26.46], [-2.99, 9.02, 26.47], [-3.75, 6.76, 27.1], [-0.73, 8.33, 27.12], [5.3, 5.33, 28.76], [2.28, 3.74, 28.74], [3.01, 6.03, 29.32], [-0.0, 3.02, 29.28], [-5.28, 6.75, 30.12], [-2.29, 8.36, 30.14], [-2.3, 5.34, 7.38], [0.71, 9.75, 7.38], [-0.02, 6.03, 8.26], [2.98, 9.07, 8.26], [2.28, 6.74, 8.8], [-0.72, 2.32, 8.79], [-0.76, 5.31, 10.44], [2.25, 9.78, 10.44], [-3.01, 6.0, 11.09], [-0.01, 9.1, 11.09], [0.68, 6.75, 11.84], [3.69, 8.34, 11.84], [-2.31, 5.33, 13.52], [0.69, 9.76, 13.52], [0.02, 6.09, 14.27], [3.03, 9.0, 14.27], [2.3, 6.75, 14.97], [-0.71, 2.3, 14.97], [-0.71, 5.32, 16.49], [-3.71, 3.73, 16.49], [-2.98, 5.98, 17.19], [0.02, 9.11, 17.19], [0.69, 6.74, 17.94], [3.7, 8.35, 17.94], [-2.31, 5.33, 19.61], [0.69, 9.76, 19.61], [0.02, 6.09, 20.36], [3.03, 9.0, 20.36], [2.3, 6.75, 21.06], [-0.71, 2.3, 21.06], [-0.71, 5.32, 22.58], [-3.71, 3.73, 22.58], [-2.98, 5.98, 23.29], [0.02, 9.11, 23.29], [0.69, 6.74, 24.04], [3.7, 8.35, 24.04], [-2.31, 5.33, 25.71], [0.69, 9.77, 25.71], [0.01, 6.08, 26.46], [3.0, 9.02, 26.45], [2.27, 6.76, 27.12], [-0.74, 2.29, 27.09], [-0.74, 5.3, 28.72], [2.29, 9.77, 28.73], [-3.01, 6.03, 29.29], [0.0, 9.07, 29.33], [0.71, 6.71, 30.11], [-2.28, 2.34, 30.11], [-1.44, 3.77, 48.62], [4.42, 6.64, 48.56], [1.34, 3.54, 48.35], [1.24, 6.46, 48.31], [1.45, 3.66, 45.55], [-1.68, 3.52, 45.43], [1.35, 6.57, 45.44], [4.21, 6.42, 45.27], [1.39, 6.65, 42.51], [1.27, 3.45, 42.34], [4.27, 6.47, 42.34], [-1.86, 3.27, 42.18], [4.27, 6.51, 39.49], [1.14, 6.33, 39.32], [-1.87, 3.31, 39.32], [1.01, 3.14, 39.15], [-1.81, 3.36, 36.44], [4.07, 6.25, 36.17], [1.07, 3.24, 36.19], [0.94, 6.12, 36.12], [1.12, 3.33, 33.38], [-2.03, 3.16, 33.16], [1.04, 6.23, 33.19], [3.82, 5.96, 32.98], [-4.44, 6.79, 48.62], [1.42, 9.65, 48.56], [-1.67, 6.56, 48.35], [-1.76, 9.48, 48.31], [-1.55, 6.68, 45.55], [-4.69, 6.54, 45.43], [-1.65, 9.59, 45.44], [1.2, 9.44, 45.27], [-1.61, 9.66, 42.51], [-1.74, 6.47, 42.34], [1.27, 9.48, 42.34], [-4.87, 6.29, 42.18], [1.26, 9.53, 39.49], [-1.87, 9.35, 39.32], [-4.87, 6.33, 39.32], [-1.99, 6.16, 39.15], [-4.82, 6.39, 36.45], [1.06, 9.27, 36.21], [-1.93, 6.25, 36.2], [-2.08, 9.13, 36.1], [-1.86, 6.3, 33.4], [-5.02, 6.14, 33.2], [-1.98, 9.22, 33.16], [0.81, 9.05, 33.07]], "relaxed_positions_A": [[3.71, 5.34, 7.38], [0.71, 3.72, 7.38], [5.99, 6.03, 8.26], [2.98, 3.03, 8.26], [-3.73, 6.74, 8.8], [-0.72, 8.35, 8.79], [5.25, 5.31, 10.44], [2.25, 3.74, 10.44], [3.0, 6.0, 11.09], [-0.01, 3.06, 11.09], [0.68, 0.71, 11.84], [-2.32, 8.34, 11.84], [3.7, 5.33, 13.52], [0.69, 3.72, 13.52], [0.02, 0.05, 14.27], [-2.98, 9.0, 14.27], [-3.71, 6.75, 14.97], [-0.71, 8.34, 14.97], [-0.71, 11.36, 16.49], [2.3, 3.73, 16.49], [3.03, 5.98, 17.19], [0.02, 3.07, 17.19], [0.69, 0.7, 17.94], [-2.31, 8.35, 17.94], [3.7, 5.33, 19.61], [0.69, 3.72, 19.61], [0.02, 0.05, 20.36], [-2.98, 9.0, 20.36], [-3.71, 6.75, 21.06], [-0.71, 8.34, 21.06], [-0.71, 11.36, 22.58], [2.3, 3.73, 22.58], [3.03, 5.98, 23.29], [0.02, 3.07, 23.29], [0.69, 0.7, 24.04], [-2.31, 8.35, 24.04], [3.68, 5.34, 25.73], [0.69, 3.73, 25.72], [-0.01, 0.03, 26.47], [-2.98, 9.03, 26.49], [-3.76, 6.78, 27.09], [-0.73, 8.33, 27.14], [5.33, 5.33, 28.78], [2.33, 3.75, 28.77], [3.06, 6.02, 29.44], [0.04, 3.03, 29.26], [-5.22, 6.77, 30.1], [-2.24, 8.31, 30.11], [-2.3, 5.34, 7.38], [0.71, 9.75, 7.38], [-0.02, 6.03, 8.26], [2.98, 9.07, 8.26], [2.28, 6.74, 8.8], [-0.72, 2.32, 8.79], [-0.76, 5.31, 10.44], [2.25, 9.78, 10.44], [-3.01, 6.0, 11.09], [-0.01, 9.1, 11.09], [0.68, 6.75, 11.84], [3.69, 8.34, 11.84], [-2.31, 5.33, 13.52], [0.69, 9.76, 13.52], [0.02, 6.09, 14.27], [3.03, 9.0, 14.27], [2.3, 6.75, 14.97], [-0.71, 2.3, 14.97], [-0.71, 5.32, 16.49], [-3.71, 3.73, 16.49], [-2.98, 5.98, 17.19], [0.02, 9.11, 17.19], [0.69, 6.74, 17.94], [3.7, 8.35, 17.94], [-2.31, 5.33, 19.61], [0.69, 9.76, 19.61], [0.02, 6.09, 20.36], [3.03, 9.0, 20.36], [2.3, 6.75, 21.06], [-0.71, 2.3, 21.06], [-0.71, 5.32, 22.58], [-3.71, 3.73, 22.58], [-2.98, 5.98, 23.29], [0.02, 9.11, 23.29], [0.69, 6.74, 24.04], [3.7, 8.35, 24.04], [-2.31, 5.34, 25.7], [0.68, 9.76, 25.72], [0.03, 6.09, 26.47], [3.0, 9.02, 26.45], [2.3, 6.75, 27.21], [-0.76, 2.28, 27.09], [-0.7, 5.3, 28.68], [2.3, 9.78, 28.7], [-2.98, 6.02, 29.26], [0.04, 9.07, 29.35], [0.71, 6.7, 30.1], [-2.23, 2.37, 30.07], [-1.36, 3.86, 48.36], [4.49, 6.73, 48.3], [1.41, 3.63, 48.1], [1.32, 6.55, 48.05], [1.53, 3.75, 45.29], [-1.61, 3.61, 45.17], [1.43, 6.66, 45.18], [4.28, 6.51, 45.01], [1.47, 6.74, 42.25], [1.34, 3.54, 42.09], [4.35, 6.56, 42.09], [-1.79, 3.36, 41.92], [4.34, 6.6, 39.23], [1.21, 6.43, 39.06], [-1.79, 3.41, 39.06], [1.09, 3.23, 38.89], [-1.79, 3.39, 36.22], [4.08, 6.26, 36.09], [1.06, 3.24, 36.02], [0.95, 6.11, 35.84], [1.03, 3.23, 33.22], [-2.13, 3.07, 33.09], [0.9, 6.09, 33.02], [3.6, 5.68, 32.07], [-4.37, 6.88, 48.36], [1.49, 9.75, 48.3], [-1.59, 6.65, 48.1], [-1.69, 9.57, 48.05], [-1.48, 6.77, 45.29], [-4.61, 6.63, 45.17], [-1.58, 9.68, 45.18], [1.28, 9.53, 45.01], [-1.54, 9.76, 42.25], [-1.66, 6.56, 42.09], [1.34, 9.58, 42.09], [-4.79, 6.38, 41.92], [1.34, 9.62, 39.23], [-1.79, 9.44, 39.06], [-4.8, 6.42, 39.06], [-1.92, 6.25, 38.89], [-4.79, 6.42, 36.22], [1.06, 9.28, 36.02], [-1.93, 6.26, 36.03], [-2.09, 9.13, 35.84], [-1.94, 6.2, 33.21], [-5.14, 6.03, 33.1], [-2.08, 9.06, 33.01], [0.7, 8.94, 32.79]], "largest_force_eV_per_A": 0.039}, "run_times": ["structure search with the learned potential PET-MAD and D3 (144 atoms): 215 s on 16 vCPUs (AMD EPYC).", "r²SCAN+rVV10 potentials and edges of a bulk crystal in our DFT code, 2 runs (4 to 12 atoms): 8 to 9 s each on 16 vCPUs (AMD EPYC, Intel Xeon).", "HSE06 band edges of a bulk crystal in our DFT code (12 atoms): 22 s on 16 vCPUs (AMD EPYC).", "HSE06 band edges of a bulk crystal in our DFT code (4 atoms): 13 s on 16 vCPUs (AMD EPYC).", "r²SCAN+rVV10 relaxation of a slab in our DFT code, 3 runs (48 to 144 atoms): 60 to 2,282 s each on 16 vCPUs (Intel Xeon).", "r²SCAN+rVV10 single point of a slab in our DFT code (144 atoms): 345 s on 60 vCPUs (AMD EPYC).", "r²SCAN+rVV10 single point of a slab in our DFT code, 2 runs (48 to 96 atoms): 55 to 119 s each on 16 vCPUs (AMD EPYC, Intel Xeon)."]}